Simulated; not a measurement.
{"formula": "FrCuO2", "space_group": "Cmcm", "property": "orbital make-up of the electronic states", "method": {"name": "r²SCAN, with Löwdin's projections of the states", "program": "our DFT code", "known_error": "In our tests on 61 crystals, our DFT code and VASP agreed within 0.05 eV on a centre and 1 point on a share nine times in ten, but another choice of orbitals often changes a share by 10 to 60% of itself, and typically moves a centre by 0.1 eV, or by 0.3 for an early metal's d and 0.7 for a metal's p."}, "notes": ["Our DFT code projects the states on free atoms' orbitals, made orthogonal by Löwdin's method, and our own script averages over energy, so counts and shares are approximate.", "A shell's centre is the mean energy of the middle 80% of its filled states, over all its element's atoms, and its marks are the means around their 10% and 90% points. Its count includes its share of the bonds, so a formally empty shell has one too.", "What a shell has below the lowest energy that is counted, as in the 2s bands of N, O and F, is left out, so its count can be short.", "Energies are from the valence-band top, and states are counted down to −12 eV. A shell may have gaps between its marks, so its centre is a mean and needn't be a level. Weight in a distant band can pull a mark far out, and the centre too.", "The shares of the highest filled and the lowest empty state are means over any states that are degenerate with them. Those within 0.3 eV can differ, since a flatter band nearby can outweigh that state.", "The rest of the states lies in shells that aren't named, such as most elements' outer s, or in no orbital, as between the atoms. Most metals' empty p shells aren't projected on, so their neighbours' counts and shares take in part of that weight.", "The values leave out spin–orbit coupling.", "The remaining notes are on the crystal's structure and ground state.", "Nearly all the compounds of Fr from which the hull is built are copies of like elements' compounds, so a missing competing phase is likelier than usual.", "In our tests on oxides and fluorides of Cu or Ag that is beyond divalent, the gap in r²SCAN was typically 45 to 65% narrower than HSE06's, which may itself be too wide."], "structure": {"cell": {"a": 5.568, "b": 12.168, "c": 5.422}, "sites": [["Fr", "4c", 0, 0.1804, 0.25], ["Cu", "4c", 0, 0.4985, 0.25], ["O", "8f", 0, 0.4003, 0.5028]], "relaxed_in": "r²SCAN", "starting_structure": "a guess, made by putting other elements into another crystal's structure, with its cell estimated from like compounds, by learned potentials and a fit to DFT's volumes"}, "values": {"filled_shells": {"Cu 3d": {"electrons_per_atom": 9.0, "centre_eV": -3.14, "lower_mark_eV": -5.2, "upper_mark_eV": -1.1}, "O 2p": {"electrons_per_atom": 5.1, "centre_eV": -2.53, "lower_mark_eV": -5.5, "upper_mark_eV": -0.5}}, "shares_within_0.3_eV_of_the_valence_band_top_percent": {"O 2p": 66, "Cu 3d": 30, "the rest": 4}, "shares_within_0.3_eV_of_the_conduction_band_bottom_percent": {"O 2p": 55, "Cu 3d": 38, "the rest": 7}, "shares_of_the_highest_filled_state_percent": {"O 2p": 69, "Cu 3d": 27, "the rest": 4}, "shares_of_the_lowest_empty_state_percent": {"O 2p": 53, "Cu 3d": 40, "the rest": 7}}, "ground_state": {"method": "r²SCAN", "program": "our DFT code", "energy_above_hull_meV_per_atom": 0, "magnetic_order": "none"}, "run_times": {"this_property": ["Our DFT code, r²SCAN single point with density of states (8 atoms, 5×5×5 k-mesh, 1,210-point k-mesh for the density of states): 25 s on 16 vCPUs (Intel Xeon)."]}}